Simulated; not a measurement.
{"formula": "Sc5Ga2As2", "space_group": "Cmce", "property": "magnetic ordering temperature, exchange couplings and magnons", "method": {"name": "r²SCAN linear response, with a classical Monte Carlo", "program": "The DFT code and UppASD 6.0.2"}, "notes": ["The spins are turned slightly, with all the electrons free to relax, and the energy is mapped on E = −Σ J e·e over pairs of unit vectors, so a positive J favours parallel spins.", "The Curie–Weiss temperature is much rougher than an ordering temperature, and can have the wrong sign where couplings compete.", "A coupling's neighbours are the number of such pairs that an atom of its first site has, on average.", "An element's sites are numbered as they come in the structure."], "caution": "Some of these results are doubtful; see the notes after them.", "structure": {"cell": {"a": 13.852, "b": 7.206, "c": 7.217}, "sites": [["Sc", "4a", 0, 0, 0], ["Sc", "16g", 0.1376, 0.1698, 0.3346], ["Ga", "8f", 0, 0.1264, 0.6259], ["As", "8d", 0.202, 0, 0]], "relaxed_in": "r²SCAN", "starting_structure": "a guess, made by putting other elements into another crystal's structure, and relaxing or resizing it with learned potentials"}, "values": {"curie_temperature_K": 49, "mean_field_temperature_K": 60, "curie_weiss_temperature_K": 60, "model_keeps_the_order": true, "magnon_bandwidth_meV": 230, "mean_spins_with_what_they_induce_μB": {"Sc1": 0.17, "Sc2": 0.18}, "chief_couplings": [{"pair": "Sc1–Sc2", "distance_Å": 3.27, "neighbours": 4, "J_meV": 0.83}, {"pair": "Sc1–Sc2", "distance_Å": 3.31, "neighbours": 4, "J_meV": 0.92}, {"pair": "Sc2–Sc2", "distance_Å": 3.35, "neighbours": 1, "J_meV": 1.01}, {"pair": "Sc2–Sc2", "distance_Å": 3.42, "neighbours": 1, "J_meV": 3.29}, {"pair": "Sc2–Sc2", "distance_Å": 3.79, "neighbours": 2, "J_meV": 0.09}, {"pair": "Sc2–Sc2", "distance_Å": 3.81, "neighbours": 1, "J_meV": 2.02}, {"pair": "Sc2–Sc2", "distance_Å": 3.81, "neighbours": 2, "J_meV": 0.07}, {"pair": "Sc2–Sc2", "distance_Å": 5.12, "neighbours": 1, "J_meV": 1.98}, {"pair": "Sc2–Sc2", "distance_Å": 5.86, "neighbours": 1, "J_meV": 0.3}]}, "ground_state": {"method": "r²SCAN", "program": "dft", "energy_above_hull_meV_per_atom": 0, "magnetic_order": "ferromagnetic", "kind_of_order_is_decided_in_this_method": false}, "notes_on_the_results": {"notes": ["No d or f shell in it has a moment of over 0.25 μB, so the model takes the atoms with the largest moments for its spins. Such moments needn't act as rigid spins, so its temperatures may be far off.", "In this calculation it is a metal.", "All of one atom's couplings add up to: Sc1 +14.4, Sc2 +15.6 meV. The model fades them out between 12 and 24 Å, and each sum is of the faded ones, though the chief couplings are given whole. Couplings that aren't listed change these sums markedly.", "In the model this order is stable against every small turn, so no spiral, canting or other order lies lower.", "Moments this small change their size as they turn, which the model leaves out, so the temperatures may be wrong by a factor of two or more.", "The magnons are from linear spin-wave theory without anisotropy, and the stiffness D of ħω = Dq² is 661 meV Å², the geometric mean of three principal values that run from 570 to 870. That is an exchange stiffness A of 1.3 pJ/m. But the long waves depend too much on distant couplings for that to be given as a value. The higher magnons would be broadened by the electrons' spin flips. The model holds these small moments at a fixed size, so its magnons may be far off.", "The response is on a k-mesh of 300 points, with a smearing of 0.1 eV.", "A metal's distant couplings converge slowly. In our test on 142 metals of up to 16 atoms, by the force theorem, a k-mesh 1.5 times as fine, with the couplings faded out by 36 Å, changed the mean-field temperature by a median 1%. It changed those stiffnesses and magnon speeds that we would give as values by a median 3%, and one in ten by over 14%, and it reversed the order's stability against small turns in 9 of the metals.", "The remaining notes are on the crystal's structure and ground state.", "The magnetic order is undecided, since the lowest states are too close to rank with confidence. DFT often gives a metal weak moments that the real one lacks, so this one's may not be real."]}, "run_times": {"this_property": ["r²SCAN single point (18 atoms, 48 k-points, spin-polarised, light settings): 26 s on 4 vCPUs (Intel Xeon).", "r²SCAN single point with exchange couplings (18 atoms, 300 k-points, spin-polarised): 13 min on 16 vCPUs (Intel Xeon).", "UppASD, classical Heisenberg Monte Carlo temperature scan with the model's ground state and spin waves (10 spins and 8,022 couplings per cell, supercells of some thousands of spins): 4.3 min on 4 vCPUs (AMD EPYC).", "Together these used 3.7 vCPU-hours."]}}